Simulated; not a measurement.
{"series": "Adsorption of Zr(NMe2)4 on bixbyite In₂O₃(111)", "what_changes": "how the surface is ended", "about": "These values are gathered from the members' own records, and the series may have further members that aren't given here. A pair of members is compared in the methods that have both. The methods disagree on it if two put it in opposite orders, each by more than any stated margin, and it's otherwise too close to tell if one is within that margin. Signs are counted likewise. A percentage is null where the mean size is within the margin. Agreement between methods doesn't show that they're right.", "quantities": [{"quantity": "adsorption energy, in eV", "methods_and_checks": ["Plane-wave PAW DFT, with one adsorbate in a periodic slab's cell. A learned potential proposed the poses, r²SCAN+rVV10 relaxed the best, and the other functionals took its lowest structure, which they relaxed again on metals and left as it was elsewhere, so another form may be lower in them. Each value is for the lowest structure found in which the adsorbate stays whole, counted from the clean slab and the free adsorbate, and is negative for binding. A member that reacted in every start, or in effect in its lowest structure, is missing. Reactions weren't searched for and no barrier was calculated, so a member with no remark on a lower product may be only metastable too. Members can also differ in their cell, as each one's coverage shows, and unlike surfaces in their slab's thickness and in how fully they're ended."], "members": [{"member": "bare bixbyite In₂O₃(111)", "note": "0.6 per nm²; Zr bonded to the surface's O at 2.22 Å; its class is unchecked against measurements", "r²SCAN+rVV10": -3.46, "rev-vdW-DF2": -2.75, "RPBE-D3": -2.62, "HSE06-D3": -3.49, "ωB97M-V": -3.58}, {"member": "fluorinated bixbyite In₂O₃(111), with 3.4 bridging F per nm²", "note": "0.6 per nm²; Zr bonded to the surface's F at 2.10 Å, with 1 In–F bond of the slab opened; its class is unchecked against measurements", "r²SCAN+rVV10": -3.17, "rev-vdW-DF2": -2.5, "RPBE-D3": -2.36, "HSE06-D3": -3.14, "ωB97M-V": -3.3}, {"member": "hydroxylated bixbyite In₂O₃(111), with 3.4 bridging OH per nm²", "note": "0.6 per nm²; Zr bonded to the surface's O at 2.27 Å, with 1 In–O bond of the slab opened; the search also met a lower product of a reaction, at -2.89 eV in r²SCAN+rVV10; its class is unchecked against measurements", "r²SCAN+rVV10": -2.3, "rev-vdW-DF2": -1.62, "RPBE-D3": -1.41, "HSE06-D3": -2.27, "ωB97M-V": -2.46}], "agreement": {"margin": 0.05, "all methods": {"on_each_member's_sign": {"agree": 3, "disagree": 0}, "on_each_pair's_order": {"agree": 3, "disagree": 0}}, "rev-vdW-DF2 against r²SCAN+rVV10": {"on_each_member's_sign": {"agree": 3, "disagree": 0}, "on_each_pair's_order": {"agree": 3, "disagree": 0}, "mean_difference": 0.687, "mean_absolute_difference_as_percent_of_the_mean_size": 23.1, "mean_absolute_difference_in_changes_between_members_as_percent_of_their_mean_size": 3.4}, "RPBE-D3 against r²SCAN+rVV10": {"on_each_member's_sign": {"agree": 3, "disagree": 0}, "on_each_pair's_order": {"agree": 3, "disagree": 0}, "mean_difference": 0.847, "mean_absolute_difference_as_percent_of_the_mean_size": 28.4, "mean_absolute_difference_in_changes_between_members_as_percent_of_their_mean_size": 6.9}, "HSE06-D3 against r²SCAN+rVV10": {"on_each_member's_sign": {"agree": 3, "disagree": 0}, "on_each_pair's_order": {"agree": 3, "disagree": 0}, "mean_difference": 0.01, "mean_absolute_difference_as_percent_of_the_mean_size": 1.0, "mean_absolute_difference_in_changes_between_members_as_percent_of_their_mean_size": 5.2}, "ωB97M-V against r²SCAN+rVV10": {"on_each_member's_sign": {"agree": 3, "disagree": 0}, "on_each_pair's_order": {"agree": 3, "disagree": 0}, "mean_difference": -0.137, "mean_absolute_difference_as_percent_of_the_mean_size": 4.6, "mean_absolute_difference_in_changes_between_members_as_percent_of_their_mean_size": 3.4}}}]}